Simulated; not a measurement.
{"property": "ideal shear strength", "host": "GaAs", "host_structure": "zinc-blende", "load": "shear on (1 1 1) along [1 1 -2]", "guest": "Se on 1 of 8 As sites", "cell": "Ga8As7Se", "series": ["The ideal strength of zinc-blende GaAs in shear on (1 1 1) along [1 1 -2], with a guest on 1 of 8 As sites", "The ideal strength of zinc-blende GaAs in shear on (1 1 1) along [1 1 -2], by its share of Se on As sites"], "definition": "The crystal's (1 1 1) planes, whose normal is z, are sheared evenly towards [1 1 -2], which is x, with its atoms and the other five stresses relaxed. The guests form an ordered, neutral superlattice, whether or not so much would dissolve. Its planes of guests can set the peak, so a random solution's strength may be quite different. The ideal strength is the first peak of the true stress against the engineering strain, along a path that keeps the cell's periodicity and the symmetry that the load leaves. It is an upper bound for a crystal with no defects, and real ones usually fail far below it.", "method": "r²SCAN, PBEsol and RPBE each relaxed the crystal and followed its own path, in VASP 6.6.1 (a patched build), in a cell of 16 atoms with 216 k-points and Gaussian smearing of 0.1 eV. All values are from plane waves to 600 eV and the PAW datasets Ga_h, As_d and Se_GW. Stresses were corrected for the basis's Pulay stress. An optimiser of ours relaxed whatever the load's symmetry leaves free, until what was left should change the stress by about 1% or 0.02 GPa, though a point, even the peak, can be some 6% high where the crystal is about to give way. The highest point was then nudged, within that symmetry, and relaxed again more tightly. A fall of under 2% or 0.1 GPa isn't counted as a peak. The peak is the highest calculated point, so its strain can be off by half a step, and its stress can be about 2% low. HSE06 is a single point at r²SCAN's peak, on 8 k-points. Its stress is the slope of its energy along that path, with r²SCAN's change to the finer mesh added, so it only estimates its own peak. The runs had no spin, and at the highest stress a start from parallel moments found no lower state. With no load, the cell was also relaxed from a shake, which found nothing over 0.015 eV lower. It was then relaxed with each unlike bond of the guest pulled open by 1 Å, and with two open, which found nothing over 0.01 eV lower. The pure host's path, on its own usual k-mesh, was tested near its highest stress, and further back if it was unstable there. The test took the phonons by finite displacements (Phonopy), at the 16 wavevectors of a supercell of 32 atoms with 64 k-points, and long waves in every direction from the elastic constants under that stress. It misses instabilities at other wavevectors, and any that has healed by that strain. Wavevectors are in the conventional cell's reciprocal vectors. Gaps are those on the k-mesh. There is no spin–orbit coupling, zero-point motion or temperature.", "known_errors": "Values of this sort haven't been checked against measurements. In a sample of cases, a finer k-mesh with less smearing moved most peaks by under 1%, but several metals' by up to 7%. Where a curve pauses, the mesh can also decide whether that pause counts as the first peak, and so change the value severalfold. Single points in a second code, our DFT code, on the same structures gave most peak stresses within 2%, and all over 1 GPa within 6%. Where PBEsol's peak was estimated in the same way as HSE06's, as a test, it missed that functional's own by 1% at the median, but by over 10% in a few cases. With free carriers the first slope is less certain than the peak. On the finer mesh with less smearing it rose by 6% with B in Si, though it didn't move with Si in AlN.", "doubts": ["Some of these results are doubtful; see the notes after them."], "peak_stress_GPa": {"r2SCAN": 5.51, "PBEsol": 3.9, "RPBE": 4.42, "HSE06": 5.66}, "agreement": "The methods span 1.76 GPa, or 36% of their mean size.", "strain_at_the_peak_percent": {"r2SCAN": 49.0, "PBEsol": 38.5, "RPBE": 42.0}, "how_the_path_ends": {"r2SCAN, PBEsol and RPBE": "The stress passes through a smooth peak."}, "earlier_instability": "Whether a distortion that the path forbids sets in earlier wasn't tested. In r²SCAN, in the pure host, no tested phonon or long wave is clearly unstable at a strain of 28.0%, where the stress is 97% of its highest.", "pure_host_peak_stress_on_the_same_k_points_GPa": {"r2SCAN": 6.35, "PBEsol": 5.04, "RPBE": 5.3}, "change_from_the_pure_host_percent": {"r2SCAN": -13.2, "PBEsol": -22.7, "RPBE": -16.7}, "agreement_on_the_change": "The methods agree on the sign. They span 9.5 percentage points, or 54% of their mean size.", "unstrained_crystal": {"space_group": "F-43m (216)", "conventional_cell_to_which_the_indices_refer_as_a_mean_over_the_supercell": {"r2SCAN": {"a_ang": 5.715}, "PBEsol": {"a_ang": 5.704}, "RPBE": {"a_ang": 5.863}}, "volume_that_the_guest_adds_good_to_about_1_r2SCAN_ang3": 8.7, "structure_r2SCAN": {"cell_ang": [[-2.333, 4.041, 6.599], [-2.333, -4.041, 6.599], [4.666, 0.0, 6.599]], "atoms_ang": ["Ga 0.000 0.000 -0.086", "Ga 2.414 0.000 3.328", "As 2.323 0.000 5.781", "Ga -1.207 -2.091 3.328", "As -1.162 -2.012 5.781", "Ga 1.172 -2.030 6.595", "As 1.162 -2.012 9.067", "Ga -1.207 2.091 3.328", "As -1.162 2.012 5.781", "Ga 1.172 2.030 6.595", "As 1.162 2.012 9.067", "Ga -2.344 0.000 6.595", "As -2.323 0.000 9.067", "Ga 0.000 0.000 9.910", "As 0.000 0.000 12.373", "Se 0.000 0.000 2.475"]}}, "path_r2SCAN": {"columns": ["strain_percent", "stress_GPa", "energy_meV_per_atom", "volume_change_percent", "strain_along_z_percent", "the_Ga–Se_bond_that_stretches_most_ang", "gap_eV"], "rows": ["0.0 | 0.0 | 0.0 | 0.0 | 0.0 | 2.561 | 0.0", "1.4 | 0.3 | 0.3 | 0.0 | 0.1 | 2.56 | 0.0", "3.5 | 0.69 | 1.9 | -0.1 | 0.3 | 2.561 | 0.0", "7.0 | 1.3 | 6.9 | -0.4 | 0.6 | 2.565 | 0.0", "10.5 | 1.81 | 14.9 | -0.8 | 0.8 | 2.572 | 0.0", "14.0 | 2.33 | 25.5 | -1.4 | 0.9 | 2.58 | 0.0", "17.5 | 2.9 | 38.9 | -1.8 | 0.8 | 2.591 | 0.0", "21.0 | 3.42 | 55.2 | -2.3 | 0.7 | 2.606 | 0.0", "24.5 | 3.88 | 74.1 | -2.8 | 0.5 | 2.625 | 0.0", "28.0 | 4.28 | 95.2 | -3.3 | 0.3 | 2.646 | 0.0", "31.5 | 4.63 | 118.5 | -3.9 | -0.1 | 2.664 | 0.0", "35.0 | 4.92 | 143.3 | -4.6 | -0.4 | 2.68 | 0.0", "38.5 | 5.19 | 169.6 | -5.4 | -0.9 | 2.698 | 0.0", "42.0 | 5.39 | 197.1 | -6.2 | -1.3 | 2.72 | 0.0", "45.5 | 5.51 | 225.6 | -7.2 | -1.9 | 2.75 | 0.0", "49.0 | 5.51 | 254.6 | -8.2 | -2.6 | 2.761 | 0.0", "50.7 | 5.47 | 268.6 | -8.8 | -2.9 | 2.774 | 0.0", "52.5 | 5.26 | 281.4 | -9.3 | -3.0 | 2.788 | 0.0"]}, "path_PBEsol_strain_percent_and_stress_GPa": "0.0 0.0; 1.4 0.28; 3.5 0.65; 7.0 1.18; 10.5 1.66; 14.0 2.05; 17.5 2.47; 21.0 2.89; 24.5 3.25; 28.0 3.53; 31.5 3.74; 35.0 3.88; 38.5 3.9; 42.0 3.81; 45.5 3.64", "path_RPBE_strain_percent_and_stress_GPa": "0.0 0.0; 1.4 0.32; 3.5 0.77; 7.0 1.44; 10.5 1.98; 14.0 2.44; 17.5 2.8; 21.0 3.12; 24.5 3.42; 28.0 3.71; 31.5 3.97; 35.0 4.17; 38.5 4.33; 42.0 4.42; 43.8 4.41", "at_the_highest_stress_r2SCAN": {"space_group": "Cm (8)", "stresses_xx_yy_zz_yz_xz_xy_GPa_tension_positive": [-0.01, 0.02, -0.01, 0.0, 5.51, 0.0], "bonds_in_the_cell_with_their_lengths_unstrained_and_here_ang": ["1 Ga–Se: 2.56 to 2.76", "2 Ga–As: 2.45 to 2.59", "2 Ga–As: 2.47 to 2.61", "2 Ga–As: 2.45 to 2.57", "3 Ga–As: 2.47 to 2.59", "1 Ga–As: 2.47 to 2.58", "1 Ga–Se: 2.56 to 2.67", "8 more sets", "4 Ga–As: 2.47 to 2.45", "2 Ga–As: 2.45 to 2.43", "2 Ga–As: 2.47 to 2.44"], "structure": {"cell_ang": [[1.101, 4.168, 6.425], [1.101, -4.168, 6.425], [7.498, 0.0, 6.425]], "atoms_ang": ["Ga -0.154 0.000 -0.033", "Ga 3.786 0.000 3.337", "As 4.987 0.000 5.550", "Ga 0.467 -2.158 3.324", "As 1.825 -2.073 5.524", "Ga 4.210 -2.093 6.545", "As 5.600 -2.068 8.753", "Ga 0.467 2.158 3.324", "As 1.825 2.073 5.524", "Ga 4.210 2.093 6.545", "As 5.600 2.068 8.753", "Ga 0.984 0.000 6.531", "As 2.461 0.000 8.655", "Ga 4.784 0.000 9.785", "As 6.128 0.000 11.968", "Se 1.322 0.000 2.300"]}}, "gaps_there_on_HSE06's_mesh_eV": {"HSE06": 0.0, "r2SCAN": 0.0}, "notes_on_the_results": {"doubts": ["HSE06's estimate is rough, since on its coarser k-mesh the same estimate of r²SCAN's own stress is 19% off.", "The peak is far out, so a distortion that the path forbids may well set in much earlier."]}, "run_times": ["r²SCAN relaxation of the crystal, in VASP, 2 runs (2 atoms): 92 to 220 s each on 16 vCPUs (AMD EPYC).", "r²SCAN relaxations of the crystal with its guest, in VASP (16 atoms): 2,666 s on 32 vCPUs (AMD EPYC).", "r²SCAN relaxation of the crystal, in VASP, 2 runs (16 atoms): 6,659 to 17,444 s each on 32 vCPUs (AMD EPYC, Intel Xeon).", "r²SCAN relaxations along the path, in VASP, 18 runs (16 atoms): 1,237 to 3,548 s each on 32 vCPUs (AMD EPYC, Intel Xeon).", "r²SCAN relaxations along the path, in VASP, 9 runs (2 atoms): 674 to 1,684 s each on 16 vCPUs (AMD EPYC).", "r²SCAN phonons and stiffness of the unstrained crystal, in VASP (32 atoms): 3,883 s on 32 vCPUs (AMD EPYC).", "r²SCAN phonons and stiffness of the strained crystal, in VASP (32 atoms): 16,834 s on 32 vCPUs (AMD EPYC).", "r²SCAN single point at the peak, and a trial of moments, in VASP (16 atoms): 2,998 s on 32 vCPUs (AMD EPYC).", "HSE06 single point at the peak, in VASP (16 atoms): 2,197 s on 32 vCPUs (AMD EPYC).", "r²SCAN single point at the peak, in VASP (16 atoms): 236 s on 32 vCPUs (Intel Xeon).", "PBEsol relaxation of the crystal, in VASP (16 atoms): 102 s on 32 vCPUs (AMD EPYC).", "PBEsol relaxations along the path, in VASP, 4 runs (16 atoms): 613 to 1,447 s each on 32 vCPUs (AMD EPYC, Intel Xeon).", "PBEsol relaxation of the crystal, in VASP (2 atoms): 13 s on 16 vCPUs (AMD EPYC).", "PBEsol relaxations along the path, in VASP (2 atoms): 571 s on 16 vCPUs (AMD EPYC).", "RPBE relaxation of the crystal, in VASP (16 atoms): 195 s on 32 vCPUs (AMD EPYC).", "RPBE relaxations along the path, in VASP, 5 runs (16 atoms): 1,264 to 4,224 s each on 32 vCPUs (AMD EPYC, Intel Xeon).", "RPBE relaxation of the crystal, in VASP (2 atoms): 30 s on 16 vCPUs (AMD EPYC).", "RPBE relaxations along the path, in VASP (2 atoms): 781 s on 16 vCPUs (AMD EPYC)."]}